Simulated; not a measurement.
{"formula": "Mn6ZnGe6", "space_group": "P6/mmm", "property": "magnetocrystalline anisotropy and orbital moments", "method": {"name": "r²SCAN with spin–orbit coupling, in the projected form, by second variation, summed by tetrahedra, without the spins' canting", "program": "dft", "known_error": "On 20 ferromagnetic metals in our tests, given their measured structures and orders, it had the measured easy direction for 16 and the anisotropy constant within a factor of two for 10, but another order can reverse its sign. r²SCAN has no unique form for spins that can tilt. On 60 random magnets with small cells, in the DFT code but with smearing, older PAW data and coarser k-meshes, the spin–orbit part in its multicollinear form, which we trust less, differed from the projected form's by a median of 21%, and had the other sign for 6."}, "notes": ["These values belong to the calculated collinear order, which may well not be the real one, and another order would have others.", "The anisotropy field is 2K/M, the magnetic hardness is √(K/μ₀M²), and the bound on the energy product is for a coercivity as large as that field.", "The anisotropy is for 0 K, and includes the dipolar energy. We haven't tested the orbital moments against measurements.", "An element's sites are numbered as they come in the structure.", "The remaining notes are on the crystal's structure and ground state.", "r²SCAN can give a metal moments that are too large, or that the real one lacks, and can choose the wrong order."], "caution": "The crystal's structure or ground state is in some doubt; see the notes after the results.", "values": {"anisotropy_constant_MJ_per_m3": 0.33, "anisotropy_energy_meV_per_magnetic_atom": 0.064, "easy_axis": "c", "direction_is_clear_of_the_k_point_error": true, "anisotropy_field_T": 0.9, "magnetic_hardness_parameter": 0.7, "bound_on_the_energy_product_kJ_per_m3": 167, "spin_magnetisation_T": 0.91, "orbital_moments_μB": {"spins along c": {"Mn": 0.023}, "spins along a": {"Mn": 0.018}}}, "structure": {"cell": {"a": 5.15, "c": 8.177}, "sites": [["Mn", "6i", 0.5, 0, 0.2509], ["Zn", "1a", 0, 0, 0], ["Ge", "2c", "1/3", "2/3", 0], ["Ge", "2d", "1/3", "2/3", 0.5], ["Ge", "2e", 0, 0, 0.3107]], "relaxed_in": "r²SCAN", "starting_structure": "a guess, made by putting other elements into another crystal's structure, and relaxing or resizing it with learned potentials"}, "ground_state": {"method": "r²SCAN", "program": "dft", "energy_above_hull_meV_per_atom": 102, "magnetic_order": "ferromagnetic", "kind_of_order_is_decided_in_this_method": false}, "notes_on_the_results": {"notes": ["Spin–orbit coupling is added to the collinear state by second variation. In r²SCAN the spin moments within atomic spheres are Mn 2.58, Ge1 −0.12, Ge2 −0.12, Ge3 −0.13 μB.", "The easy axis is c. Spins at right angles to it, along a, cost 0.064 meV per magnetic atom more, so K = 0.327 MJ/m³, to within about 0.028 from the k-points and how they are summed.", "In meV per magnetic atom, the energy along a less that along c is made of +0.113 from spin–orbit coupling in second variation with smearing, +0.000 from removing the smearing and −0.049 from the dipolar fields between the atoms (without a sample's shape). Half the change in each element's spin–orbit energy is Mn +0.166, Zn −0.003, Ge −0.051. That splits what two elements cause together equally between them, and would add up to the first part if second order were exact.", "Orbital moments are means over a site's atoms, projected on orthogonalised (Löwdin) atomic orbitals, in second variation, and positive where parallel to the atom's spin.", "The dipolar part is summed over the spin density of the run without spin–orbit coupling. It leaves out each atom's field on itself, taking an atom to be all the points that lie nearest to it. With touching spheres as the atoms, it would be −0.047 meV per magnetic atom, in place of −0.049.", "In its projected form, r²SCAN sees the spin density only along the direction that is being tested, so a tilt of the spins away from that direction has no exchange field. Symmetry lets the spins cant when they lie along some of these directions. The projected form leaves out the energy of that canting, which can exceed the whole anisotropy, and reverse its sign.", "The finest k-mesh has 1,960 points. The directions' energies are summed on it by tetrahedra, which have no smearing but converge more slowly with the k-mesh. The density, the spin and orbital moments and the elements' shares have a Gaussian smearing of 0.1 eV. The PAW data and the cutoff, of 528 eV, are the defaults of the DFT code.", "The remaining notes are on the crystal's structure and ground state.", "The magnetic order is undecided, since the lowest states are too close to rank with confidence."]}, "run_times": {"this_property": ["r²SCAN single point (13 atoms, 245 k-points, spin-polarised): 22 s on 4 vCPUs (Intel Xeon).", "NumPy and SciPy, dipolar sum over the spin density: 9 s on 4 vCPUs (Intel Xeon).", "r²SCAN single point with force-theorem magnetic anisotropy, continued from the converged state (13 atoms, 245 k-points, 1,960-point k-mesh for the non-self-consistent bands, spin-polarised): 4.0 min on 4 vCPUs (Intel Xeon).", "Together these used 18 vCPU-minutes."]}}